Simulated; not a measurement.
{"property": "nucleation of a metal on a surface: a small cluster, flat against heaped", "metal": "W", "atoms": 3, "substrate": "α-cristobalite SiO₂(101) with 4.9 Si–CH₃ per nm²", "series": ["W clusters on α-cristobalite SiO₂(101) with 4.9 Si–CH₃ per nm², by the number of atoms", "Clusters of 3 atoms on α-cristobalite SiO₂(101) with 4.9 Si–CH₃ per nm², by the metal", "Clusters of 3 W atoms, by the substrate"], "slab": "The slab was cut from the bulk crystal, with two sheets of tetrahedra. Its lowest layers are held at the bulk's places, and their cut bonds are capped with H. Its top was annealed with the learned potential PET-MAD-S 1.6, and r²SCAN+rVV10 then chose among several forms. Its cell has 128 atoms.", "method": "Plane-wave PAW DFT, with a dipole correction, a 2×2 k-mesh and 0.03 eV of Gaussian smearing, from which the energies are extrapolated to none. r²SCAN+rVV10 (cutoff 570 eV) chose the structures. PBEsol (510 eV) and rev-vdW-DF2 (510 eV) relaxed those again wherever they give a value, with no wider search. All are on r²SCAN+rVV10's lattice. In the DFT code each final energy had a search for lower electronic states with collinear spins, which doesn't try every magnetic order. There is no spin–orbit, zero-point or thermal term, and no vibrations were calculated. The free atom is in each method's lowest state, which needn't be the real atom's.", "search": "The learned potentials PET-MAD-S v1.6.0 and PET-OMat-S v1.0.0 (with D3) and a third one relaxed 454 random, grown and altered starts, some of them as deep as the lone adatom, and any that split or came within 4.3 Å of its periodic image was dropped. r²SCAN+rVV10 at 450 eV on a 1×1 k-mesh shifted off Γ began to relax 37 of their low structures, and went on with 14, of which 5 had the full settings. A potential also chose some of the relaxations' steps, but every structure here ends on DFT's own forces (at most 0.06 eV/Å, or 0.08 in the other relaxed methods).", "definitions": "A cluster is heaped if an atom sits on top of others, or stands over 1.2 Å above one and clearly further from the slab, so an upright one counts. Any other is called flat, and can be tilted, puckered or even three-dimensional. Either may be a saddle. One under which a bond of the slab has parted counts apart, as reacted. Reactions, alloying and defects weren't searched for. But for their difference, the energies are of the lower of flat and heaped, and a positive binding is a gain.", "known_errors": "This method missed our own marks against measurements. In r²SCAN+rVV10, dimers' binding on metals had a median error of 47% (0.09 eV; always guessing the measured median gives 34%), too strong in 6 of 14, with the right sign in 10 of 11 changes over 0.1 eV. Lone atoms' binding, nearly all on metals, had a median error of 26% (0.53 eV; always guessing the measured median gives 15%), too strong in 21 of 26, with the right sign in 48 of 62 changes over 0.1 eV. Whether the flat cluster of six is the lower gave the observed wetting in 50 of 59 pairs, and wrongly said 'wets' in 9 and 'does not wet' in 0, while guessing that metals alone are wetted gets 50. No nitride, silica or passivated face was among these. A search of twice the effort from another seed, on 25 random pairs of this sort, ended over 0.1 eV lower for 8 of 129 structures and as much higher for 1 (by at most 1.2 eV, or 11% of that one's binding against free atoms). It found 6 forms that the first hadn't, and missed 3. With a denser mesh (and a metal one layer thicker) or a wider sheet, the binding per atom of 12 clusters of four against free atoms moved by at most 0.09 eV (2%). Heaped less flat moved by at most 0.11 eV (10% of its mean size), but for one case whose new search missed the lowest heap, by 2.0 eV.", "doubts": ["Some of these results are doubtful; see the notes after them."], "note": "Its flat form's atoms differ in height by 1.1 Å, so that form isn't a level layer.", "energies_eV": {"heaped less flat, for the whole cluster (positive if flat is lower)": {"r²SCAN+rVV10": -0.34, "PBEsol": -0.55, "rev-vdW-DF2": -0.41}, "binding per atom, against lone adatoms": {"r²SCAN+rVV10": 2.72, "PBEsol": 3.8, "rev-vdW-DF2": 3.56}, "binding of the last atom, against a lone adatom": {"r²SCAN+rVV10": 4.35, "PBEsol": 5.81, "rev-vdW-DF2": 5.45}, "energy per atom over the bulk metal": {"r²SCAN+rVV10": 5.3, "PBEsol": 5.12, "rev-vdW-DF2": 4.88}, "binding per atom, against free atoms": {"r²SCAN+rVV10": 3.06, "PBEsol": 4.03, "rev-vdW-DF2": 3.86}}, "agreement_on_the_sign": {"heaped less flat, for the whole cluster (positive if flat is lower)": "all 3 methods agree", "binding per atom, against lone adatoms": "all 3 methods agree"}, "changes_of_form": ["Of the flat structures that r²SCAN+rVV10 followed, 7 became heaped. So the one that is given may be barely stable, or a saddle."], "reacted_over_the_lowest_intact_in_r²SCAN+rVV10_eV": -1.48, "structures_in_r²SCAN+rVV10": {"surface_cell_ang": [[12.86, 0.0], [-2.05, 12.69]], "flat": {"shape": "planar", "raised_atoms": 0, "distances_between_neighbours_ang": [2.25, 2.28, 2.29], "each_atom's_nearest_in_the_slab_ang": ["H 2.52, H 2.72", "H 3.19, H 3.52", "H 2.14, H 2.39, C 2.62"], "heights_over_the_clean_slab's_highest_atom_but_H_ang": [1.58, 2.7, 1.69], "largest_move_of_a_slab_atom_but_H_ang": 0.16, "bader_charge_e": 0.11, "atoms'_Hirshfeld_moments_muB": [0.5, 0.3, -0.7], "moment_of_the_cell_muB": 0.0, "highest_filled_and_lowest_empty_level_on_the_mesh_from_the_vacuum_eV": [-3.78, -2.97], "binding_within_the_cluster_lifted_off_and_frozen_eV": 8.17, "binding_of_that_frozen_cluster_to_the_slab_eV": 0.66, "distance_to_its_periodic_image_ang": 10.9, "atoms_from_its_middle_ang": ["W -1.22 -0.17 -0.41", "W 0.56 -0.94 0.71", "W 0.66 1.11 -0.30"], "nearest_slab_atoms_ang": ["H 1.90 0.36 -1.88", "H 1.14 1.94 -2.48", "H -2.50 -1.94 -1.67", "C 2.01 1.26 -2.54", "H -3.73 -0.67 -1.33", "C -3.44 -1.48 -2.01", "H 2.92 1.79 -2.28"]}, "heaped": {"shape": "planar", "raised_atoms": 2, "distances_between_neighbours_ang": [2.23, 2.27, 2.34], "each_atom's_nearest_in_the_slab_ang": ["H 2.00, O 2.35, C 2.61", "H 2.85, H 2.98", "H 3.02"], "heights_over_the_clean_slab's_highest_atom_but_H_ang": [0.08, 1.59, 2.22], "largest_move_of_a_slab_atom_but_H_ang": 0.28, "bader_charge_e": 0.16, "atoms'_Hirshfeld_moments_muB": [-0.3, 0.3, 0.0], "moment_of_the_cell_muB": 0.0, "highest_filled_and_lowest_empty_level_on_the_mesh_from_the_vacuum_eV": [-3.4, -2.57], "binding_within_the_cluster_lifted_off_and_frozen_eV": 8.13, "binding_of_that_frozen_cluster_to_the_slab_eV": 1.03, "distance_to_its_periodic_image_ang": 10.8, "atoms_from_its_middle_ang": ["W 0.48 0.19 -1.22", "W -1.31 0.13 0.30", "W 0.83 -0.32 0.92"], "nearest_slab_atoms_ang": ["H 1.08 2.08 -0.90", "O 0.45 -1.40 -2.95", "C 0.76 2.73 -1.80", "O 1.63 0.77 -3.65", "H -3.71 -0.53 -1.08", "H -1.22 -2.72 -0.60", "Si 0.71 2.12 -3.55", "H -0.18 3.21 -1.53", "H 3.60 0.01 -1.48", "Si 1.50 -0.80 -4.08"]}, "reacted": {"shape": "planar", "distances_between_neighbours_ang": [2.21, 2.28, 2.41], "each_atom's_nearest_in_the_slab_ang": ["H 1.82, C 2.18, O 2.44", "H 2.07", "H 2.21"], "heights_over_the_clean_slab's_highest_atom_but_H_ang": [0.11, 2.26, 0.77], "slab_bonds_parted": {"C–H": 1}, "largest_move_of_a_slab_atom_but_H_ang": 0.27, "bader_charge_e": 1.07, "atoms'_Hirshfeld_moments_muB": [0.0, -0.7, 0.6], "moment_of_the_cell_muB": 0.0, "highest_filled_and_lowest_empty_level_on_the_mesh_from_the_vacuum_eV": [-3.66, -2.54], "distance_to_its_periodic_image_ang": 10.7, "atoms_from_its_middle_ang": ["W -0.37 0.95 -0.93", "W -0.31 0.17 1.21", "W 0.69 -1.12 -0.28"], "nearest_slab_atoms_ang": ["H -1.46 1.66 0.33", "C 1.34 2.11 -1.60", "H -0.34 -3.07 -0.28", "O -2.04 1.00 -2.72", "H 0.99 3.15 -1.69", "H 2.18 2.10 -0.90", "C 0.04 -3.76 -1.07", "O 1.61 -2.20 -2.77", "O 0.26 1.14 -3.99", "H 0.97 -4.21 -0.71", "H -2.84 -0.98 -0.64", "Si 1.71 1.52 -3.28", "Si -1.20 1.79 -3.91", "Si 0.25 -3.11 -2.79"]}}, "lone_adatom": {"binding_against_the_free_atom_eV": {"r²SCAN+rVV10": 0.33, "PBEsol": 0.22, "rev-vdW-DF2": 0.3}, "in_r²SCAN+rVV10": {"each_atom's_nearest_in_the_slab_ang": ["H 2.65, H 2.71, H 2.77"], "heights_over_the_clean_slab's_highest_atom_but_H_ang": [0.66], "largest_move_of_a_slab_atom_but_H_ang": 0.15, "bader_charge_e": 0.11, "atoms'_Hirshfeld_moments_muB": [5.5], "moment_of_the_cell_muB": 6.0, "highest_filled_and_lowest_empty_level_on_the_mesh_from_the_vacuum_eV": [-4.01, -1.72]}}, "free_atom's_unpaired_electrons": {"r²SCAN+rVV10": 6.0, "PBEsol": 6.0, "rev-vdW-DF2": 6.0, "HSE06+D3(BJ)": 6.0}, "bulk_metal_cohesive_energy_eV": {"r²SCAN+rVV10": 8.35, "PBEsol": 9.14, "rev-vdW-DF2": 8.73}, "clean_slab_in_r²SCAN+rVV10": {"band_edges_from_the_vacuum_on_a_2x2_mesh_through_Gamma_eV": [-7.33, -0.64]}, "other_runs": "Those of the lone adatom, the clean slab and the other references are in this pair's record of two atoms, and each smaller cluster's in its own.", "notes_on_the_results": {"doubts": ["With 1, 2 and 3 W a reacted structure lies lower in r²SCAN+rVV10, so the intact ones that the energies use are only metastable."]}, "run_times": ["relaxations with a learned potential, and not DFT, 4 runs (131 atoms): 1 to 17 s each on one shared H100.", "search for a cluster's structures on the learned potential PET-MAD-S v1.6.0 (131 atoms): 1,339 s on 8 vCPUs (AMD EPYC).", "search for a cluster's structures on the learned potential PET-OMat-S v1.0.0 (131 atoms): 1,283 s on 8 vCPUs (AMD EPYC).", "r²SCAN+rVV10 points of a first look at a cluster, in the DFT code, 5 runs (131 atoms): 362 to 963 s each on 8 vCPUs (AMD EPYC, AMD EPYC 9755, Intel Xeon).", "r²SCAN+rVV10 points of a first look at a cluster (first steps chosen on PET-OMat-S v1.0.0, corrected to them), in the DFT code, 12 runs (131 atoms): 264 to 2,118 s each on 8 vCPUs (AMD EPYC, AMD EPYC 9755, Intel Xeon).", "r²SCAN+rVV10 points of a first look at a cluster (first steps chosen on PET-MAD-S v1.6.0, corrected to them), in the DFT code, 13 runs (131 atoms): 291 to 2,779 s each on 8 vCPUs (AMD EPYC, AMD EPYC 9755, Intel Xeon).", "r²SCAN+rVV10 points that relax a cluster (first steps chosen on PET-MAD-S v1.6.0, corrected to them), in the DFT code, 7 runs (131 atoms): 443 to 2,406 s each on 8 vCPUs (AMD EPYC, AMD EPYC 9755, Intel Xeon).", "r²SCAN+rVV10 points that relax a cluster, in the DFT code, 5 runs (131 atoms): 500 to 1,439 s each on 8 vCPUs (AMD EPYC, AMD EPYC 9755, Intel Xeon).", "r²SCAN+rVV10 points that relax a cluster, with the search for lower states, in the DFT code, 3 runs (131 atoms): 418 to 700 s each on 16 vCPUs (AMD EPYC, Intel Xeon).", "r²SCAN+rVV10 points that relax a cluster, with the search for lower states (first steps chosen on PET-MAD-S v1.6.0, corrected to them), in the DFT code, 2 runs (131 atoms): 1,617 to 1,970 s each on 16 vCPUs (Intel Xeon).", "search for a cluster's structures at the lone adatom's depth, on the learned potential PET-MAD-S v1.6.0, 2 runs (131 atoms): 217 to 304 s each on 16 vCPUs (Intel Xeon).", "search for a cluster's structures at the lone adatom's depth, on the learned potential PET-OMat-S v1.0.0, 2 runs (131 atoms): 220 to 376 s each on 16 vCPUs (AMD EPYC, Intel Xeon).", "r²SCAN+rVV10 points of a first look at a cluster (first steps chosen on PET-MAD-S v1.6.0, corrected to them), in the DFT code, 2 runs (131 atoms): 32 to 34 s each on one H100.", "r²SCAN+rVV10 points of a first look at a cluster (first steps chosen on PET-OMat-S v1.0.0, corrected to them), in the DFT code, 3 runs (131 atoms): 28 to 32 s each on one H100.", "PBEsol points that relax a cluster, with the search for lower states, in the DFT code, 2 runs (131 atoms): 621 to 856 s each on 16 vCPUs (AMD EPYC, Intel Xeon).", "rev-vdW-DF2 points that relax a cluster, with the search for lower states, in the DFT code, 2 runs (131 atoms): 673 to 1,245 s each on 16 vCPUs (AMD EPYC, Intel Xeon).", "r²SCAN+rVV10 single points of a cluster lifted off its slab, with the search for lower states, in the DFT code, 2 runs (3 atoms): 133 to 364 s each on 8 vCPUs (AMD EPYC, Intel Xeon)."]}